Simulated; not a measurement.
{"material": "Fm-3m CaO(100) on P-3m1 La₂O₃(0001)", "family": "junctions of semiconductors and insulators", "design": {"substrate": "La2O3", "film": "CaO", "fit": 1}, "method": "One abrupt interface between two stoichiometric slabs in vacuum, at 0 K, with the film strained to the substrate. Indices are on the axes of each space group's standard setting. Each crystal was relaxed beforehand in r²SCAN+rVV10 in VASP. The learned potential PET-MAD ranked its faces and endings, and with D3 chose the arrangement, and but for magnetic metals and some other magnets set the film's thinning and inner displacements and each slab's far face, which DFT holds as they are. r²SCAN+rVV10 in our DFT code (PAW, 480 eV, dipole correction) relaxed up to 6 Å on each side of the interface, and the same atoms of each slab alone, for up to three pairs of endings. The values are those of the pair with the highest work of separation less the cost of its two cuts, which is the potential's less what the bare slabs gain in DFT. Band edges are those of the unstrained bulk crystals in HSE06, plus any spin–orbit shift from r²SCAN in VASP, lined up by the atoms' potentials in each slab's middle, and followed to the interface along any field there.", "check_against_measurements": {"summary": "The valence offsets were compared with published measurements on 103 pairs, whatever face was measured, and the conduction offsets on 40, many of them derived from measured gaps. They were 0.91 and 0.93 eV off (root mean square). Half of the valence offsets were within 0.38 eV, but 19 missed by over 1 eV, and the worst by 3.9 eV. Sorted afterwards, those with a face that is said to be made neutral by a partly filled plane, or with a warning of a field, did no better than predicting no change, and those with a gap of over 6 eV were about 1.2 eV off. The work and the dipole are unchecked. About a fifth of the library was added after this comparison: most of its magnets, ordered alloys and semimetals, every crystal of over 24 atoms, and those with Pr, Nd or a noble gas.", "properties": {"valence offset": {"bar": "missed, with a mean error in a change of 0.92 eV, against a bar of 0.35 and 1.76 for predicting no change", "least_change_taken_as_resolved": "0.95 eV"}, "conduction offset": {"bar": "missed, with a mean error in a change of 0.70 eV, against a bar of 0.35 and 1.42 for predicting no change", "least_change_taken_as_resolved": "0.95 eV"}}}, "known_limit": "Our DFT code often warns that a k-mesh, which is shifted off Γ, lacks the crystal's symmetry. For 107 bulk crystals with that warning, the HSE06 gaps were within 0.1 eV of VASP's. Its effect on the slabs is untested.", "warnings": ["Nothing tests how far the two crystals would react in time, or whether this interface could be grown. Other faces, endings or oxygen contents can give very different values."], "substrate": {"formula": "La2O3", "space_group": "P-3m1", "lattice_lengths_A": [3.924, 3.924, 6.077], "face": "(0001)", "cells_in_the_ending": 1, "outer_planes_before_relaxing": "O, La at 0.7 Å, O at 2.1 Å", "on_the_relaxed_bare_face": "each element's outermost atom lies at a depth of 0.0 Å for O and 0.6 Å for La", "hse06_gap_eV": 5.27, "r2scan_rvv10_gap_without_spin_orbit_coupling_eV": 4.18, "spin_orbit_coupling_included": true, "bare_ionisation_energy_eV": 6.37, "bare_electron_affinity_eV": 1.09}, "film": {"formula": "CaO", "space_group": "Fm-3m", "lattice_lengths_A": [4.793, 4.793, 4.793], "face": "(100)", "cells_in_the_ending": 1, "outer_planes_before_relaxing": "CaO, CaO at 2.4 Å", "on_the_relaxed_bare_face": "each element's outermost atom lies at a depth of 0.0 Å for Ca and 0.0 Å for O", "note": "The lattice lengths are the unstrained crystal's, and the bare levels the strained film's.", "hse06_gap_eV": 5.31, "r2scan_rvv10_gap_without_spin_orbit_coupling_eV": 4.16, "spin_orbit_coupling_included": false, "bare_ionisation_energy_eV": 5.06, "bare_electron_affinity_eV": -0.25}, "fit": "6 cells of CaO(100) on 5 of La₂O₃(0001), with [01-1] along [1-100], in 66.7 Å² and 171 atoms; the film is strained by +0.3% and −3.5% in the plane and +1.0% along its normal", "values": {"valence_offset_eV": 0.59, "conduction_offset_eV": 0.62, "work_of_separation_J_per_m2": 0.95, "shortest_distance_across_A": 2.35, "interface_dipole_eV": -0.72, "alignment": "staggered (type II), with the lower conduction edge in La₂O₃ and the higher valence edge in CaO"}, "standard_errors": {}, "definitions": {"valence_offset_eV": "The film's valence edge less the substrate's.", "conduction_offset_eV": "The film's conduction edge less the substrate's.", "work_of_separation_J_per_m2": "The energy to part the interface into two relaxed slabs, with the film still strained.", "shortest_distance_across_A": "The shortest distance between an atom of the substrate and one of the film.", "interface_dipole_eV": "How far joining raises the film's levels against the substrate's, from where a common vacuum level puts them."}, "search": ["the learned potential PET-MAD, with D3's dispersion, relaxed 32 placings, and has a work of separation of 1.07 J/m² for this one", "La₂O₃ ends, before relaxing and in one cell of its face, in O, La at 0.7 Å, O at 2.1 Å", "CaO ends, before relaxing and in one cell of its face, in CaO, CaO at 2.4 Å"], "other_endings": [], "bonding": "shortest distance across 2.35 Å (Ca–O, the film's atom first); contacts within 1.17 times their covalent radii and 0.7 Å of both atoms' shortest: Ca–O 7.5 per nm² at 2.35–2.65 Å, O–La 6.0 per nm² at 2.73–3.13 Å, Ca–La 1.5 per nm² at 3.43 Å", "structure": {"cell_A": [[0.0, 6.797, 0.0], [-9.81, -3.398, 0.0], [0.0, 0.0, 50.4]], "symbols": "O La O La O O La O La O O La O La O O La O La O O La O La O O La O La O O La O La O O La O La O O La O La O O La O La O O La O La O O La O La O O La O La O O La O La O O La O La O Ca O Ca O Ca O Ca O Ca O Ca O Ca O Ca O Ca O Ca O Ca O Ca O Ca O Ca O Ca O Ca O Ca O Ca O Ca O Ca O Ca O Ca O Ca O Ca O Ca O Ca O Ca O Ca O Ca O Ca O Ca O Ca O Ca O Ca O Ca O Ca O Ca O Ca O Ca O Ca O Ca O Ca O Ca O Ca O Ca O Ca O Ca O Ca O", "substrate_atoms": 75, "positions_from_the_learned_potential_A": [[-7.85, 2.26, 7.36], [-5.89, 1.13, 7.98], [-7.85, 0.01, 9.52], [-7.85, 2.26, 11.01], [-5.88, 1.13, 11.69], [-7.85, 2.27, 13.45], [-5.89, 1.13, 14.11], [-7.85, 0.0, 15.6], [-7.85, 2.27, 17.09], [-5.89, 1.13, 17.75], [-7.85, 2.28, 19.55], [-5.9, 1.13, 20.19], [-7.94, -0.09, 21.62], [-7.92, 2.37, 23.36], [-6.02, 1.1, 23.83], [-3.93, 2.26, 7.36], [-1.96, 1.13, 7.98], [-3.92, 0.01, 9.52], [-3.93, 2.26, 11.01], [-1.96, 1.13, 11.69], [-3.92, 2.27, 13.45], [-1.96, 1.13, 14.11], [-3.92, 0.0, 15.6], [-3.92, 2.27, 17.09], [-1.96, 1.13, 17.75], [-3.94, 2.27, 19.52], [-1.99, 1.15, 20.18], [-4.05, 0.05, 21.7], [-4.07, 2.31, 23.21], [-2.09, 1.19, 23.86], [-5.89, -1.14, 7.36], [-3.93, 4.53, 7.98], [-5.88, 3.4, 9.52], [-5.89, -1.13, 11.01], [-3.92, 4.53, 11.69], [-5.89, -1.13, 13.45], [-3.92, 4.53, 14.11], [-5.89, 3.4, 15.6], [-5.89, -1.13, 17.09], [-3.92, 4.53, 17.75], [-5.87, -1.14, 19.53], [-3.9, 4.53, 20.19], [-5.78, 3.43, 21.73], [-5.79, -1.09, 23.14], [-3.8, 4.53, 23.82], [-0.0, 2.26, 7.36], [-7.85, -2.27, 7.98], [-9.81, -3.39, 9.52], [-0.0, 2.26, 11.01], [-7.85, -2.26, 11.69], [-0.0, 2.27, 13.45], [-7.85, -2.27, 14.11], [0.0, 0.0, 15.6], [-0.0, 2.27, 17.09], [-7.85, -2.27, 17.75], [-0.0, 2.23, 19.51], [-7.84, -2.25, 20.18], [-0.01, 0.05, 21.85], [-0.02, 2.31, 23.06], [-7.74, -2.2, 23.87], [-1.96, 5.66, 7.36], [-0.0, 4.53, 7.98], [-1.96, 3.4, 9.52], [-1.96, 5.66, 11.01], [-9.81, 1.13, 11.69], [-1.96, 5.66, 13.45], [-0.0, 4.53, 14.11], [-1.96, 3.4, 15.6], [-1.96, 5.66, 17.09], [-0.0, 4.53, 17.75], [-1.96, 5.67, 19.54], [-0.0, 4.5, 20.18], [-1.84, 3.33, 21.62], [-1.88, 5.77, 23.36], [-9.8, 1.07, 23.86], [-4.86, -0.81, 43.04], [-3.23, 4.29, 43.01], [-3.23, 4.29, 40.65], [-4.87, -0.8, 40.64], [-4.87, -0.8, 38.25], [-3.23, 4.29, 38.25], [-3.23, 4.29, 35.83], [-4.87, -0.8, 35.83], [-4.87, -0.8, 33.41], [-3.23, 4.29, 33.41], [-3.23, 4.29, 30.98], [-4.87, -0.8, 30.98], [-4.88, -0.8, 28.56], [-3.24, 4.31, 28.6], [-3.28, 4.29, 26.16], [-4.92, -0.81, 26.2], [-4.86, 2.59, 43.04], [-3.23, 0.89, 43.01], [-3.23, 0.89, 40.65], [-4.87, 2.59, 40.64], [-4.87, 2.6, 38.25], [-3.23, 0.9, 38.25], [-3.23, 0.9, 35.83], [-4.87, 2.6, 35.83], [-4.87, 2.6, 33.41], [-3.23, 0.9, 33.41], [-3.23, 0.9, 30.98], [-4.87, 2.6, 30.98], [-4.86, 2.59, 28.55], [-3.22, 0.88, 28.57], [-3.15, 0.92, 26.17], [-4.81, 2.58, 26.14], [-8.13, -0.81, 43.04], [-6.5, 4.29, 43.01], [-6.5, 4.29, 40.65], [-8.14, -0.8, 40.64], [-8.14, -0.8, 38.25], [-6.5, 4.29, 38.25], [-6.5, 4.29, 35.83], [-8.14, -0.8, 35.83], [-8.14, -0.8, 33.41], [-6.5, 4.29, 33.41], [-6.5, 4.29, 30.98], [-8.14, -0.8, 30.98], [-8.14, -0.79, 28.6], [-6.51, 4.27, 28.57], [-6.58, 4.32, 26.16], [-8.17, -0.78, 26.36], [-8.13, 2.59, 43.04], [-6.5, 0.89, 43.01], [-6.5, 0.89, 40.65], [-8.14, 2.59, 40.64], [-8.14, 2.6, 38.25], [-6.5, 0.9, 38.25], [-6.5, 0.9, 35.83], [-8.14, 2.6, 35.83], [-8.14, 2.6, 33.41], [-6.5, 0.9, 33.41], [-6.5, 0.9, 30.98], [-8.14, 2.6, 30.98], [-8.13, 2.58, 28.58], [-6.49, 0.92, 28.6], [-6.46, 0.88, 26.16], [-8.12, 2.57, 26.05], [-1.59, 2.59, 43.04], [-9.77, -2.51, 43.01], [-9.77, -2.5, 40.65], [-1.6, 2.59, 40.64], [-1.6, 2.6, 38.25], [-9.77, -2.5, 38.25], [-9.77, -2.5, 35.83], [-1.6, 2.6, 35.83], [-1.6, 2.6, 33.41], [-9.77, -2.5, 33.41], [-9.77, -2.5, 30.98], [-1.6, 2.6, 30.98], [-1.6, 2.61, 28.6], [-9.77, -2.54, 28.57], [-9.76, -2.48, 26.22], [-1.56, 2.61, 26.34], [-1.59, 5.99, 43.04], [-9.77, 0.89, 43.01], [-9.77, 0.89, 40.65], [-1.6, 5.99, 40.64], [-1.6, 5.99, 38.25], [-9.77, 0.9, 38.25], [-9.77, 0.9, 35.83], [-1.6, 5.99, 35.83], [-1.6, 5.99, 33.41], [-9.77, 0.9, 33.41], [-9.77, 0.9, 30.98], [-1.6, 5.99, 30.98], [-1.61, 5.98, 28.58], [-9.77, 0.93, 28.63], [-9.77, 0.87, 26.19], [-1.62, 5.97, 26.04]], "relaxed_positions_A": [[-7.85, 2.26, 7.36], [-5.89, 1.13, 7.98], [-7.85, 0.01, 9.52], [-7.85, 2.26, 11.01], [-5.88, 1.13, 11.69], [-7.85, 2.27, 13.45], [-5.89, 1.13, 14.11], [-7.85, 0.0, 15.6], [-7.85, 2.27, 17.09], [-5.89, 1.13, 17.75], [-7.85, 2.28, 19.54], [-5.91, 1.13, 20.2], [-7.92, -0.05, 21.61], [-7.91, 2.34, 23.29], [-6.0, 1.09, 23.77], [-3.93, 2.26, 7.36], [-1.96, 1.13, 7.98], [-3.92, 0.01, 9.52], [-3.93, 2.26, 11.01], [-1.96, 1.13, 11.69], [-3.92, 2.27, 13.45], [-1.96, 1.13, 14.11], [-3.92, 0.0, 15.6], [-3.92, 2.27, 17.09], [-1.96, 1.13, 17.75], [-3.94, 2.27, 19.54], [-1.98, 1.15, 20.2], [-4.01, 0.01, 21.69], [-4.04, 2.29, 23.18], [-2.05, 1.17, 23.78], [-5.89, -1.14, 7.36], [-3.93, 4.53, 7.98], [-5.88, 3.4, 9.52], [-5.89, -1.13, 11.01], [-3.92, 4.53, 11.69], [-5.89, -1.13, 13.45], [-3.92, 4.53, 14.11], [-5.89, 3.4, 15.6], [-5.89, -1.13, 17.09], [-3.92, 4.53, 17.75], [-5.87, -1.14, 19.54], [-3.9, 4.53, 20.2], [-5.82, 3.41, 21.71], [-5.79, -1.11, 23.14], [-3.81, 4.51, 23.77], [-0.0, 2.26, 7.36], [-7.85, -2.27, 7.98], [-9.81, -3.39, 9.52], [-0.0, 2.26, 11.01], [-7.85, -2.26, 11.69], [0.0, 2.27, 13.45], [-7.85, -2.27, 14.11], [0.0, 0.0, 15.6], [0.0, 2.27, 17.09], [-7.85, -2.27, 17.75], [-0.0, 2.24, 19.52], [-7.83, -2.25, 20.19], [-0.0, 0.03, 21.78], [-0.01, 2.3, 23.06], [-7.77, -2.22, 23.79], [-1.96, 5.66, 7.36], [-0.0, 4.53, 7.98], [-1.96, 3.4, 9.52], [-1.96, 5.66, 11.01], [-9.81, 1.13, 11.69], [-1.96, 5.66, 13.45], [0.0, 4.53, 14.11], [-1.96, 3.4, 15.6], [-1.96, 5.66, 17.09], [0.0, 4.53, 17.75], [-1.96, 5.68, 19.54], [0.0, 4.51, 20.2], [-1.88, 3.36, 21.61], [-1.89, 5.73, 23.29], [-9.8, 1.07, 23.8], [-4.86, -0.82, 43.01], [-3.23, 4.28, 42.97], [-3.22, 4.28, 40.62], [-4.86, -0.82, 40.6], [-4.86, -0.82, 38.21], [-3.22, 4.28, 38.21], [-3.22, 4.28, 35.79], [-4.86, -0.82, 35.79], [-4.86, -0.82, 33.37], [-3.22, 4.28, 33.37], [-3.22, 4.28, 30.95], [-4.86, -0.82, 30.95], [-4.87, -0.82, 28.52], [-3.24, 4.29, 28.54], [-3.28, 4.28, 26.12], [-4.92, -0.83, 26.13], [-4.86, 2.58, 43.01], [-3.23, 0.88, 42.97], [-3.22, 0.88, 40.62], [-4.86, 2.58, 40.6], [-4.86, 2.58, 38.21], [-3.22, 0.88, 38.21], [-3.22, 0.88, 35.79], [-4.86, 2.58, 35.79], [-4.86, 2.58, 33.37], [-3.22, 0.88, 33.37], [-3.22, 0.88, 30.95], [-4.86, 2.58, 30.95], [-4.85, 2.58, 28.52], [-3.21, 0.87, 28.52], [-3.14, 0.9, 26.14], [-4.79, 2.56, 26.09], [-8.13, -0.82, 43.01], [-6.5, 4.28, 42.97], [-6.49, 4.28, 40.62], [-8.13, -0.82, 40.6], [-8.13, -0.82, 38.21], [-6.49, 4.28, 38.21], [-6.49, 4.28, 35.79], [-8.13, -0.82, 35.79], [-8.13, -0.82, 33.37], [-6.49, 4.28, 33.37], [-6.49, 4.28, 30.95], [-8.13, -0.82, 30.95], [-8.13, -0.8, 28.56], [-6.5, 4.26, 28.52], [-6.57, 4.3, 26.14], [-8.16, -0.79, 26.29], [-8.13, 2.58, 43.01], [-6.5, 0.88, 42.97], [-6.49, 0.88, 40.62], [-8.13, 2.58, 40.6], [-8.13, 2.58, 38.21], [-6.49, 0.88, 38.21], [-6.49, 0.88, 35.79], [-8.13, 2.58, 35.79], [-8.13, 2.58, 33.37], [-6.49, 0.88, 33.37], [-6.49, 0.88, 30.95], [-8.13, 2.58, 30.95], [-8.12, 2.56, 28.55], [-6.48, 0.9, 28.55], [-6.45, 0.88, 26.12], [-8.11, 2.55, 26.0], [-1.59, 2.58, 43.01], [-9.77, -2.52, 42.97], [-9.76, -2.52, 40.62], [-1.59, 2.58, 40.6], [-1.59, 2.58, 38.21], [-9.76, -2.52, 38.21], [-9.76, -2.52, 35.79], [-1.59, 2.58, 35.79], [-1.59, 2.58, 33.37], [-9.76, -2.52, 33.37], [-9.76, -2.52, 30.95], [-1.59, 2.58, 30.95], [-1.59, 2.6, 28.55], [-9.76, -2.55, 28.52], [-9.76, -2.5, 26.2], [-1.55, 2.6, 26.28], [-1.59, 5.98, 43.01], [-9.77, 0.88, 42.97], [-9.76, 0.88, 40.62], [-1.59, 5.98, 40.6], [-1.59, 5.98, 38.21], [-9.76, 0.88, 38.21], [-9.76, 0.88, 35.79], [-1.59, 5.98, 35.79], [-1.59, 5.98, 33.37], [-9.76, 0.88, 33.37], [-9.76, 0.88, 30.95], [-1.59, 5.98, 30.95], [-1.6, 5.96, 28.55], [-9.77, 0.91, 28.57], [-9.77, 0.87, 26.14], [-1.62, 5.95, 26.0]], "largest_force_eV_per_A": 0.049}, "run_times": ["structure search with the learned potential PET-MAD and D3 (171 atoms): 150 s on 16 vCPUs (AMD EPYC).", "r²SCAN+rVV10 potentials and edges of a bulk crystal in our DFT code, 2 runs (2 to 5 atoms): 4 to 6 s each on 16 vCPUs (AMD EPYC).", "HSE06 band edges of a bulk crystal in our DFT code, 2 runs (2 to 5 atoms): 7 to 9 s each on 16 vCPUs (AMD EPYC).", "r²SCAN+rVV10 relaxation of a slab in our DFT code, 3 runs (75 to 171 atoms): 42 to 1,016 s each on 16 vCPUs (AMD EPYC).", "r²SCAN+rVV10 single point of a slab in our DFT code, 3 runs (75 to 171 atoms): 17 to 282 s each on 16 vCPUs (AMD EPYC)."]}